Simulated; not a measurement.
{"formula": "CaSc4", "space_group": "I4/mmm", "property": "orbital make-up of the electronic states", "method": {"name": "r²SCAN, with Löwdin's projections of the states", "program": "our DFT code", "known_error": "In our tests on 61 crystals, our DFT code and VASP agreed within 0.05 eV on a centre and 1 point on a share nine times in ten, but another choice of orbitals often changes a share by 10 to 60% of itself, and typically moves a centre by 0.1 eV, or by 0.3 for an early metal's d and 0.7 for a metal's p."}, "notes": ["Our DFT code projects the states on free atoms' orbitals, made orthogonal by Löwdin's method, and our own script averages over energy, so counts and shares are approximate.", "A shell's centre is the mean energy of the middle 80% of its filled states, over all its element's atoms, and its marks are the means around their 10% and 90% points. Its count includes its share of the bonds, so a formally empty shell has one too.", "Energies are from the Fermi level, and states are counted down to −17 eV. A shell may have gaps between its marks, so its centre is a mean and needn't be a level. Weight in a distant band can pull a mark far out, and the centre too.", "Densities of states are of both spins, and are converged to about 5%, except beside narrow peaks and in dips. Those at the Fermi level are averaged over about 0.1 eV, so beside a steep edge they take in its tail.", "The rest of the states lies in shells that aren't named, such as most elements' outer s, or in no orbital, as between the atoms. Most metals' empty p shells aren't projected on, so their neighbours' counts and shares take in part of that weight.", "The empty d shell of Ca is projected on for the shares, and not for the counts.", "The d shells of Ca and Sc are wide enough to take in part of the neighbours' states, so their weight in the filled states and at the Fermi level can be too high.", "The remaining notes are on the crystal's structure and ground state.", "r²SCAN can give a metal moments that are too large, or that the real one lacks, and can choose the wrong order."], "caution": "The crystal's structure or ground state is in some doubt; see the notes after the results.", "values": {"filled_shells": {"Sc 3d": {"electrons_per_atom": 1.9, "centre_eV": -0.87, "lower_mark_eV": -1.9, "upper_mark_eV": -0.3}}, "states_at_the_fermi_level_per_eV_per_atom": 0.49, "mean_states_per_eV_per_atom_in_ranges_from_the_fermi_level": {"−1.5 to 0 eV": 1.13, "−0.3 to 0 eV": 0.72, "0 to 0.3 eV": 0.6, "0 to 1.5 eV": 1.78}, "shares_at_the_fermi_level_percent": {"Sc 3d": 71, "Ca 3d": 10, "the rest": 20}, "states_at_the_fermi_level_per_eV_per_atom_of_its_element": {"Sc 3d": 0.44, "Ca 3d": 0.24}}, "structure": {"cell": {"a": 3.46, "c": 23.353}, "sites": [["Sc", "4e", 0, 0, 0.2058], ["Sc", "4e", 0, 0, 0.3813], ["Ca", "2a", 0, 0, 0]], "relaxed_in": "r²SCAN", "starting_structure": "a guess, made by putting other elements into a known structure and scaling its cell"}, "ground_state": {"method": "r²SCAN", "program": "our DFT code", "energy_above_hull_meV_per_atom": 113, "magnetic_order": "antiferromagnetic"}, "notes_on_the_results": {"notes": ["Within 1.5 eV of the Fermi level the density of states, per eV and atom and averaged over about 0.1 eV, is highest (2.64) at +0.75 eV. Within 1.5 eV of the Fermi level it is lowest (0.49) at the Fermi level.", "The remaining notes are on the crystal's structure and ground state.", "The crystal's relaxation moved far from the starting structure."]}, "run_times": {"this_property": ["Our DFT code, r²SCAN single point with density of states, 2 runs (10 atoms, 300 k-points, 1,083-point k-mesh for the density of states, spin-polarised): 38 to 49 s each on 16 vCPUs (AMD EPYC).", "Of these, the runs added for the analysis of the shells (methods run: r²SCAN) used 13 vCPU-minutes.", "Of these, the runs added for the analysis of the Fermi level (methods run: r²SCAN) used 10 vCPU-minutes.", "A calculation may also rest on runs that weren't added for it."]}}